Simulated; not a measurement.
{"material": "P4mm PbTiO₃(100) on Amm2 BaTiO₃(100)", "family": "junctions of semiconductors and insulators", "design": {"substrate": "BaTiO3 Amm2", "film": "PbTiO3", "fit": 1}, "method": "One abrupt interface between two stoichiometric slabs in vacuum, at 0 K, with the film strained to the substrate. Indices are on the axes of each space group's standard setting. Each crystal was relaxed beforehand in r²SCAN+rVV10 in VASP. The learned potential PET-MAD ranked its faces and endings, and with D3 chose the arrangement, and but for magnetic metals and some other magnets set the film's thinning and inner displacements and each slab's far face, which DFT holds as they are. r²SCAN+rVV10 in our DFT code (PAW, 480 eV, dipole correction) relaxed up to 6 Å on each side of the interface, and the same atoms of each slab alone, for up to three pairs of endings. The values are those of the pair with the highest work of separation less the cost of its two cuts, which is the potential's less what the bare slabs gain in DFT. Band edges are those of the unstrained bulk crystals in HSE06, plus any spin–orbit shift from r²SCAN in VASP, lined up by the atoms' potentials in each slab's middle, and followed to the interface along any field there.", "check_against_measurements": {"summary": "The valence offsets were compared with published measurements on 103 pairs, whatever face was measured, and the conduction offsets on 40, many of them derived from measured gaps. They were 0.91 and 0.93 eV off (root mean square). Half of the valence offsets were within 0.38 eV, but 19 missed by over 1 eV, and the worst by 3.9 eV. Sorted afterwards, those with a face that is said to be made neutral by a partly filled plane, or with a warning of a field, did no better than predicting no change, and those with a gap of over 6 eV were about 1.2 eV off. The work and the dipole are unchecked. About a fifth of the library was added after this comparison: most of its magnets, ordered alloys and semimetals, every crystal of over 24 atoms, and those with Pr, Nd or a noble gas.", "properties": {"valence offset": {"bar": "missed, with a mean error in a change of 0.92 eV, against a bar of 0.35 and 1.76 for predicting no change", "least_change_taken_as_resolved": "0.95 eV"}, "conduction offset": {"bar": "missed, with a mean error in a change of 0.70 eV, against a bar of 0.35 and 1.42 for predicting no change", "least_change_taken_as_resolved": "0.95 eV"}}}, "warnings": ["Nothing tests how far the two crystals would react in time, or whether this interface could be grown. Other faces, endings or oxygen contents can give very different values."], "caution": "Some of these results are doubtful; see the notes after them.", "substrate": {"formula": "BaTiO3", "space_group": "Amm2", "lattice_lengths_A": [3.972, 5.668, 5.683], "face": "(100)", "cells_in_the_ending": 1, "outer_planes_before_relaxing": "BaO, TiO₂ at 2.0 Å", "on_the_relaxed_bare_face": "each element's outermost atom lies at a depth of 0.0 Å for O, 0.1 Å for Ba and 1.9 Å for Ti", "hse06_gap_eV": 3.52, "r2scan_rvv10_gap_without_spin_orbit_coupling_eV": 2.44, "spin_orbit_coupling_included": true, "bare_ionisation_energy_eV": 3.91, "bare_electron_affinity_eV": 0.4}, "film": {"formula": "PbTiO3", "space_group": "P4mm", "lattice_lengths_A": [3.895, 3.895, 4.133], "face": "(100)", "cells_in_the_ending": 1, "outer_planes_before_relaxing": "TiO₂, PbO at 1.9 Å", "on_the_relaxed_bare_face": "each element's outermost atom lies at a depth of 0.0 Å for O, 0.1 Å for Ti and 1.8 Å for Pb", "note": "The lattice lengths are the unstrained crystal's, and the bare levels the strained film's.", "hse06_gap_eV": 2.86, "r2scan_rvv10_gap_without_spin_orbit_coupling_eV": 2.0, "spin_orbit_coupling_included": true, "bare_ionisation_energy_eV": 6.14, "bare_electron_affinity_eV": 3.28}, "fit": "1 cell of PbTiO₃(100) on 1 of BaTiO₃(100), with [001] along [011], in 16.1 Å² and 50 atoms; the film is strained by +3.0% and −2.9% in the plane and −0.1% along its normal", "values": {"valence_offset_eV": 0.85, "conduction_offset_eV": 0.19, "work_of_separation_J_per_m2": 2.62, "shortest_distance_across_A": 1.99, "interface_dipole_eV": 3.08, "alignment": "staggered (type II), with the lower conduction edge in BaTiO₃ and the higher valence edge in PbTiO₃"}, "standard_errors": {"work_of_separation_J_per_m2": 0.05, "valence_offset_eV": 0.03, "conduction_offset_eV": 0.03, "interface_dipole_eV": 1.76}, "definitions": {"valence_offset_eV": "The film's valence edge less the substrate's.", "conduction_offset_eV": "The film's conduction edge less the substrate's.", "work_of_separation_J_per_m2": "The energy to part the interface into two relaxed slabs, with the film still strained.", "shortest_distance_across_A": "The shortest distance between an atom of the substrate and one of the film.", "interface_dipole_eV": "How far joining raises the film's levels against the substrate's, from where a common vacuum level puts them.", "standard_errors": "Rough allowances for tied endings, a field in a slab, charge in r²SCAN's bands or a semimetal's gap on the k-mesh. They aren't statistical, and leave out the method's own error."}, "search": ["the learned potential PET-MAD, with D3's dispersion, relaxed 64 placings of 4 pairs of endings, and has a work of separation of 2.66 J/m² for this one", "BaTiO₃ ends, before relaxing and in one cell of its face, in BaO, TiO₂ at 2.0 Å", "PbTiO₃ ends, before relaxing and in one cell of its face, in TiO₂, PbO at 1.9 Å"], "other_endings": ["in the same DFT with BaTiO₃ ending in TiO₂, BaO at 2.0 Å, which ranks 0.10 J/m² behind: valence offset +0.92 eV, conduction offset +0.26 eV, dipole −0.44 eV and work of separation 2.52 J/m², with a bare ionisation energy of 7.50 eV for BaTiO₃ and O–Ti nearest across (its joined cell's furthest atom, of O, moved 0.20 Å; less sure, for a field in a slab and a slab that may have changed form)", "in the same DFT with BaTiO₃ ending in TiO₂, BaO at 2.0 Å and PbTiO₃ ending in PbO, TiO₂ at 1.9 Å, which ranks 0.42 J/m² behind: valence offset +0.86 eV, conduction offset +0.21 eV, dipole −1.36 eV and work of separation 2.21 J/m², with a bare ionisation energy of 7.50 eV for BaTiO₃, a bare ionisation energy of 5.28 eV for PbTiO₃ and O–Ti nearest across (its joined cell's furthest atom, of Ti, moved 0.17 Å; less sure, for a slab that may have changed form)", "another pair of endings ties with the first, in this ranking or in the potential's alone, so its values could have come first"], "bonding": "shortest distance across 1.99 Å (Ti–O, the film's atom first); contacts within 1.17 times their covalent radii and 0.7 Å of both atoms' shortest: Ti–O 6.2 per nm² at 1.99 Å, O–Ba 24.8 per nm² at 2.77–2.88 Å", "structure": {"cell_A": [[4.013, 0.0, 0.0], [0.011, 4.013, 0.0], [0.0, 0.0, 50.4]], "symbols": "Ti O O Ba O Ti O O Ba O Ti O O Ba O Ti O O Ba O Ti O O Ba O Pb O Ti O O Pb O Ti O O Pb O Ti O O Pb O Ti O O Pb O Ti O O", "substrate_atoms": 25, "positions_from_the_learned_potential_A": [[1.96, 1.95, 6.68], [2.1, 0.15, 6.57], [0.16, 2.1, 6.56], [0.01, 0.01, 8.48], [2.07, 2.07, 8.56], [1.95, 1.95, 10.57], [2.07, 0.1, 10.55], [0.11, 2.06, 10.55], [0.01, 0.01, 12.53], [2.07, 2.06, 12.53], [1.97, 1.97, 14.52], [2.06, 0.08, 14.52], [0.09, 2.06, 14.52], [0.01, 0.01, 16.5], [2.07, 2.06, 16.5], [1.97, 1.97, 18.49], [2.06, 0.08, 18.49], [0.09, 2.06, 18.49], [0.0, 0.0, 20.47], [2.07, 2.06, 20.47], [1.95, 1.96, 22.45], [2.06, 0.09, 22.46], [0.1, 2.06, 22.46], [4.01, 0.04, 24.44], [2.07, 2.05, 24.45], [3.74, 0.34, 43.78], [2.16, 1.94, 43.84], [1.94, 2.15, 42.0], [0.1, 1.91, 41.97], [2.18, 3.99, 41.98], [3.84, 0.26, 39.96], [2.16, 1.94, 39.99], [1.93, 2.16, 38.06], [0.12, 1.93, 38.07], [2.15, 3.98, 38.07], [3.83, 0.23, 36.12], [2.16, 1.95, 36.12], [1.93, 2.16, 34.17], [0.12, 1.93, 34.18], [2.15, 3.98, 34.17], [3.83, 0.23, 32.23], [2.16, 1.95, 32.23], [1.93, 2.16, 30.29], [0.11, 1.97, 30.3], [2.14, 3.99, 30.3], [3.83, 0.22, 28.35], [2.15, 1.96, 28.36], [1.94, 2.14, 26.42], [0.11, 2.0, 26.43], [2.1, 4.0, 26.43]], "relaxed_positions_A": [[1.96, 1.95, 6.68], [2.1, 0.15, 6.57], [0.16, 2.1, 6.56], [0.01, 0.01, 8.48], [2.07, 2.07, 8.56], [1.95, 1.95, 10.57], [2.07, 0.1, 10.55], [0.11, 2.06, 10.55], [0.01, 0.01, 12.53], [2.07, 2.06, 12.53], [1.97, 1.97, 14.52], [2.06, 0.08, 14.52], [0.09, 2.06, 14.52], [0.01, 0.01, 16.5], [2.07, 2.06, 16.5], [1.97, 1.97, 18.49], [2.06, 0.08, 18.49], [0.09, 2.06, 18.49], [0.0, 0.01, 20.47], [2.07, 2.06, 20.47], [1.96, 1.96, 22.46], [2.06, 0.09, 22.46], [0.1, 2.06, 22.46], [4.01, 0.04, 24.44], [2.07, 2.04, 24.44], [3.74, 0.34, 43.78], [2.16, 1.94, 43.84], [1.94, 2.15, 42.01], [0.1, 1.91, 41.98], [2.18, 3.99, 41.98], [3.83, 0.26, 39.97], [2.16, 1.94, 40.0], [1.93, 2.16, 38.07], [0.11, 1.93, 38.08], [2.14, 3.98, 38.07], [3.82, 0.23, 36.13], [2.16, 1.95, 36.13], [1.93, 2.16, 34.18], [0.11, 1.93, 34.19], [2.14, 3.98, 34.18], [3.82, 0.23, 32.23], [2.16, 1.95, 32.24], [1.93, 2.15, 30.3], [0.1, 1.97, 30.3], [2.13, 3.99, 30.3], [3.84, 0.22, 28.37], [2.15, 1.96, 28.36], [1.94, 2.14, 26.42], [0.1, 2.0, 26.42], [2.1, 3.99, 26.43]], "largest_force_eV_per_A": 0.048}, "notes_on_the_results": {"warnings": ["The slab of PbTiO₃ carries a field, by which its levels are put 0.13 eV lower at the interface than in its middle. The values are less sure for that.", "In the joined cell, through much of the slab of PbTiO₃, some distances between neighbours have changed by about 0.3 Å beyond any strain, so it may no longer have the structure that is named."]}, "run_times": ["structure search with the learned potential PET-MAD and D3 (50 atoms): 121 s on 16 vCPUs (AMD EPYC).", "r²SCAN+rVV10 potentials and edges of a bulk crystal in our DFT code, 2 runs (5 atoms): 4 to 17 s each on 16 vCPUs (AMD EPYC, Intel Xeon).", "HSE06 band edges of a bulk crystal in our DFT code, 2 runs (5 atoms): 10 to 19 s each on 16 vCPUs (AMD EPYC, Intel Xeon).", "r²SCAN+rVV10 relaxation of a slab in our DFT code, 7 runs (25 to 50 atoms): 19 to 83 s each on 16 vCPUs (AMD EPYC).", "r²SCAN+rVV10 single point of a slab in our DFT code, 7 runs (25 to 50 atoms): 11 to 37 s each on 16 vCPUs (AMD EPYC, Intel Xeon)."]}